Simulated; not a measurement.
{"formula": "CaBi15Ti12O48", "space_group": "P1", "property": "band gap", "method": {"name": "HSE06, without phonons or spin–orbit coupling, but for the values that name the coupling", "program": "dft", "known_error": "We have no test on such magnets, and in our tests on 44 magnetic insulators of 3d metals HSE06 missed the measured gap by 0.7 eV on average."}, "notes": ["Whether the gap is direct is left open, since the calculated cell is nearly 2 copies of a smaller one, whose bands it folds together.", "That is with the moments along c, and is only an estimate, since a magnet's band edges may be other states in the two methods.", "The remaining notes are on the crystal's structure and ground state.", "r²SCAN can choose the wrong magnetic order, or give one to a crystal that really has none."], "caution": "The crystal's structure or ground state is in some doubt; see the notes after the results.", "structure": {"cell": {"a": 5.425, "b": 10.762, "c": 16.872, "alpha": 90.03, "beta": 80.9, "gamma": 90.23}, "sites": [["Ca", "1a", 0.0038, 0.0023, 0.0028], ["Bi", "1a", 0.1137, 0.4984, 0.7382], ["Bi", "1a", 0.125, 1.0024, 0.7324], ["Bi", "1a", 0.2386, 0.0103, 0.4483], ["Bi", "1a", 0.2385, 0.5104, 0.4466], ["Bi", "1a", 0.3193, 0.2575, 0.294], ["Bi", "1a", 0.3209, 0.7605, 0.2919], ["Bi", "1a", 0.4723, 0.2412, 0.0035], ["Bi", "1a", 0.481, 0.7456, 0.0048], ["Bi", "1a", 0.613, 0.2469, 0.7392], ["Bi", "1a", 0.622, 0.7451, 0.7367], ["Bi", "1a", 0.7356, 0.238, 0.4483], ["Bi", "1a", 0.7407, 0.7381, 0.4461], ["Bi", "1a", 0.8205, 0.4887, 0.2937], ["Bi", "1a", 0.8223, 0.9905, 0.2934], ["Bi", "1a", 0.9742, 0.5011, 0.0039], ["Ti", "1a", 0.0897, 0.7549, 0.8675], ["Ti", "1a", 0.0902, 0.2499, 0.864], ["Ti", "1a", 0.224, 0.2547, 0.6119], ["Ti", "1a", 0.2294, 0.7481, 0.6102], ["Ti", "1a", 0.4571, 0.4956, 0.1259], ["Ti", "1a", 0.4654, 0.9974, 0.1234], ["Ti", "1a", 0.5907, 0.4961, 0.8634], ["Ti", "1a", 0.5991, 0.9933, 0.8682], ["Ti", "1a", 0.7223, 0.4973, 0.6113], ["Ti", "1a", 0.7317, 0.9934, 0.6115], ["Ti", "1a", 0.9524, 0.2465, 0.1269], ["Ti", "1a", 0.9585, 0.755, 0.1229], ["O", "1a", 0.0358, 0.3988, 0.615], ["O", "1a", 0.0509, 0.9011, 0.6152], ["O", "1a", 0.0527, 0.1278, 0.3694], ["O", "1a", 0.0527, 0.628, 0.3677], ["O", "1a", 0.0514, 0.3781, 0.3686], ["O", "1a", 0.0529, 0.8784, 0.3678], ["O", "1a", 0.076, 0.7148, 0.9785], ["O", "1a", 0.0869, 0.2144, 0.9739], ["O", "1a", 0.1975, 0.7965, 0.7476], ["O", "1a", 0.1985, 0.2859, 0.7442], ["O", "1a", 0.2251, 0.8807, 0.0844], ["O", "1a", 0.2233, 0.3801, 0.0909], ["O", "1a", 0.2481, 0.1366, 0.1085], ["O", "1a", 0.263, 0.639, 0.109], ["O", "1a", 0.2854, 0.7184, 0.5055], ["O", "1a", 0.2878, 0.2156, 0.5074], ["O", "1a", 0.3491, 0.6047, 0.8423], ["O", "1a", 0.3464, 0.0973, 0.8319], ["O", "1a", 0.4128, 0.8476, 0.8766], ["O", "1a", 0.4195, 0.344, 0.8722], ["O", "1a", 0.41, 0.9723, 0.2273], ["O", "1a", 0.4106, 0.4745, 0.2296], ["O", "1a", 0.4456, 0.6084, 0.6461], ["O", "1a", 0.4462, 0.1012, 0.649], ["O", "1a", 0.5382, 0.3462, 0.6155], ["O", "1a", 0.5459, 0.8459, 0.6168], ["O", "1a", 0.5525, 0.1196, 0.3689], ["O", "1a", 0.5506, 0.3694, 0.3692], ["O", "1a", 0.554, 0.6193, 0.3679], ["O", "1a", 0.5329, 0.034, 0.9759], ["O", "1a", 0.5537, 0.8694, 0.3677], ["O", "1a", 0.5784, 0.5262, 0.9765], ["O", "1a", 0.699, 0.4627, 0.7452], ["O", "1a", 0.7198, 0.9567, 0.746], ["O", "1a", 0.7198, 0.8661, 0.0887], ["O", "1a", 0.7276, 0.3685, 0.0908], ["O", "1a", 0.7435, 0.1133, 0.109], ["O", "1a", 0.7617, 0.6094, 0.1073], ["O", "1a", 0.7832, 0.5303, 0.5067], ["O", "1a", 0.7867, 0.0299, 0.5073], ["O", "1a", 0.8435, 0.1402, 0.8428], ["O", "1a", 0.8534, 0.6425, 0.8416], ["O", "1a", 0.9062, 0.8986, 0.8851], ["O", "1a", 0.9155, 0.3966, 0.874], ["O", "1a", 0.9081, 0.2689, 0.2308], ["O", "1a", 0.9164, 0.7768, 0.2268], ["O", "1a", 0.9487, 0.6412, 0.6461], ["O", "1a", 0.9521, 0.137, 0.648]], "relaxed_in": "r²SCAN", "starting_structure": "a guess, made by putting other elements into another crystal's structure, and relaxing or resizing it with learned potentials"}, "values": {"band_gap_eV": 0.88, "gap_type": null, "least_direct_gap_eV": null, "band_gap_with_spin_orbit_eV": 0.89, "sizes_of_the_largest_moments_within_atomic_spheres_μB": {"O": 0.19, "Bi": 0.1}}, "ground_state": {"method": "r²SCAN", "program": "dft", "energy_above_hull_meV_per_atom": 9, "band_gap_eV": 0.24, "band_gap_with_spin_orbit_eV": 0.25, "magnetic_order": "ferromagnetic", "kind_of_order_is_decided_in_this_method": false}, "notes_on_the_results": {"notes": ["The gap with spin–orbit coupling is HSE06's, plus the 0.01 eV that the coupling adds to the gap in r²SCAN on this structure.", "The coupling changes the ground state's gap by at most a third, and on average narrows its direct gaps by under a third of the least one, so the bands are taken not to be inverted by it.", "The remaining notes are on the crystal's structure and ground state.", "The magnetic order is undecided, since the lowest states are too close to rank with confidence.", "The gap depends on the order: in r²SCAN and on the same k-points, another state, with opposed spins and no net moment, has a gap that is 0.05 eV wider.", "The ground state's band edges weren't searched for again with spin–orbit coupling, so its gap with that may be too wide."]}, "run_times": {"this_property": ["HSE06 single point with band energies, 2 runs (76 atoms, 6 k-points, spin-polarised): 5.9 min (bands at 3 k-points) and 11 min (bands at 8 k-points) on 32 vCPUs (Intel Xeon).", "PBEsol+U single point (76 atoms, 4 k-points, spin-polarised): 25 s on 16 vCPUs (Intel Xeon).", "HSE06 single point (76 atoms, 6 k-points, spin-polarised): 3.4 min on 32 vCPUs (Intel Xeon).", "Together these used 11 vCPU-hours."]}}